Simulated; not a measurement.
{"series": "Pairs of Cl on a site of O with a defect on a site of Zr in monoclinic ZrO2, at the charge -2", "what_changes": "the partner", "about": "These values are gathered from the members' own records, and the series may have further members that aren't given here. A pair of members is compared in the methods that have both. The methods disagree on it if two put it in opposite orders, each by more than any stated margin, and it's otherwise too close to tell if one is within that margin. Signs are counted likewise. A percentage is null where the mean size is within the margin. Agreement between methods doesn't show that they're right.", "quantities": [{"quantity": "the relaxation volume with the Fermi level tied to the valence band's edge, in Å³", "methods_and_checks": ["Plane-wave PAW DFT, from supercells' stresses, with each method on its own lattice. Against measurements, and as a share of their mean size, HSE06 missed the volumes of 12 dopants in Si, Ge, GaAs and diamond by 20% on average, the pressure shifts of 16 levels in Si, Ge, GaAs and InP by 19%, and the traceless dipoles of 6 defects in Si and diamond by 26%, with every clear sign right. Most of those levels' shifts are largely the band's own. No other host was checked, and so no oxide or nitride."], "members": [{"member": "Ca on a site of Zr", "HSE06": 12.9, "DD-r²SCAN": 13.6, "r²SCAN": 13.3}, {"member": "Ga on a site of Zr", "HSE06": 7.4, "DD-r²SCAN": 9.3, "r²SCAN": 9.7}, {"member": "Mg on a site of Zr", "HSE06": 8.9, "DD-r²SCAN": 10.9, "r²SCAN": 10.5}, {"member": "Sr on a site of Zr", "HSE06": 17.9, "DD-r²SCAN": 18.6, "r²SCAN": 18.6}, {"member": "Ta on a site of Zr", "HSE06": 8.8, "DD-r²SCAN": 10.1, "r²SCAN": 10.3}], "agreement": {"margin": 0.7, "all methods": {"on_each_member's_sign": {"agree": 5, "disagree": 0}, "on_each_pair's_order": {"agree": 8, "disagree": 0, "too_close_to_tell": 2}}, "DD-r²SCAN against HSE06": {"on_each_member's_sign": {"agree": 5, "disagree": 0}, "on_each_pair's_order": {"agree": 9, "disagree": 0, "too_close_to_tell": 1}, "mean_difference": 1.32, "mean_absolute_difference_as_percent_of_the_mean_size": 11.8, "mean_absolute_difference_in_changes_between_members_as_percent_of_their_mean_size": 15.1}, "r²SCAN against HSE06": {"on_each_member's_sign": {"agree": 5, "disagree": 0}, "on_each_pair's_order": {"agree": 8, "disagree": 0, "too_close_to_tell": 2}, "mean_difference": 1.3, "mean_absolute_difference_as_percent_of_the_mean_size": 11.6, "mean_absolute_difference_in_changes_between_members_as_percent_of_their_mean_size": 18.7}}}]}